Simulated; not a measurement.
{"material": "Fm-3m HoS(100) on P-4m2 Ga₂AsP(001) [zincblende (100)]", "family": "metals on semiconductors and insulators", "design": {"substrate": "Ga2AsP", "film": "HoS", "fit": 1}, "method": "One abrupt interface between two stoichiometric slabs in vacuum, at 0 K, with the film strained to the substrate. Indices are on the axes of each space group's standard setting. Each crystal was relaxed beforehand in r²SCAN+rVV10 in VASP. The learned potential PET-MAD ranked its faces and endings, and with D3 chose the arrangement, and but for magnetic metals and some other magnets set the film's thinning and inner displacements and each slab's far face, which DFT holds as they are. r²SCAN+rVV10 in our DFT code (PAW, 480 eV, dipole correction) relaxed up to 6 Å on each side of the interface, and the same atoms of each slab alone, for up to three pairs of endings. The values are those of the pair with the highest work of separation less the cost of its two cuts, which is the potential's less what the bare slabs gain in DFT. Band edges are those of the unstrained bulk crystals in HSE06, plus any spin–orbit shift from r²SCAN in VASP, lined up by the atoms' potentials in each slab's middle, and followed to the interface along any field there.", "check_against_measurements": {"summary": "The barriers were compared with published measurements on 249 pairs, whatever face was measured and with a pair's two barriers related by its measured gap, and were 0.45 eV off for electrons and 0.53 for holes (root mean square), with the largest misses on wide gaps. Their differences between two substrates under one metal beat predicting none, though for electrons only narrowly without the gaps of over 5 eV, but those between two metals on one substrate didn't: they were 0.44 eV off against 0.38, though 70% of those measured at 0.2 eV or more had the right sign. The works were compared with those of 62 pairs, mostly from liquid drops on ceramics or glass and then raised by 28% (the median by which the solid metals' calculated surface energies exceed their liquids' measured surface tensions), and were 0.76 J/m² too high on average, most of all on nitrides, SiC and diamond, and their differences were worse than predicting none (1.04 against 0.54 J/m²). The dipole is unchecked. Where two metals' barriers were calculated to differ by 0.65 eV or more, the measured difference was typically a third of that, so a ranking of metals is the calculation's, and may not hold in real contacts. The 25 electron barriers that were calculated at 0.6 eV or less, with 1.5 eV or more for holes, were 0.5 eV too low on average. About a fifth of the library was added after this comparison: most of its magnets, ordered alloys and semimetals, every crystal of over 24 atoms, and those with Pr, Nd or a noble gas. Eleven electron barriers with those metals, seven of them Cr's, were then 0.77 eV off, or 0.43 without Cr on BN, which was 2.2 eV too low. Three more were stopped unfinished.", "properties": {"electron barrier": {"bar": "missed, with an error in a change of substrate of 0.63 eV, against a bar of 0.40 and 1.31 for predicting no change", "least_change_taken_as_resolved": "0.65 eV"}, "hole barrier": {"bar": "missed, with an error in a change of substrate of 0.80 eV, against a bar of 0.40 and 1.71 for predicting no change", "least_change_taken_as_resolved": "0.8 eV"}}, "failed": {"a barrier's change between two metals on one substrate": "an error of 0.44 eV, against a bar of 0.40 and 0.38 for predicting no change", "work of separation": "an error in a change of 1.04 J/m², against a bar of 0.45 and 0.54 for predicting no change"}}, "warnings": ["Under this face, Ga₂AsP's ordered cell has planes with unlike shares of As and P, where a random alloy's are alike. So its bare levels and the values belong to this ordering and ending, and needn't be the alloy's.", "The 4f electrons of Ho are held in the core, as for a trivalent atom, by pslibrary's PAW files with an added f projector that was set by agreement with VASP.", "Ga₂AsP is a small ordered cell, which stands for a crystal whose mixed atoms are usually disordered. Its gap and band edges may differ from a random one's by a few tenths of an eV.", "Nothing tests how far the two crystals would react in time, or whether this interface could be grown. Other faces, endings or oxygen contents can give very different values."], "caution": "Some of these results are doubtful; see the notes after them.", "substrate": {"formula": "Ga2AsP", "space_group": "P-4m2", "lattice_lengths_A": [3.912, 3.912, 5.561], "face": "(001)", "cells_in_the_ending": 2, "outer_planes_before_relaxing": "Ga, P₂ at 1.3 Å, Ga₂ at 2.7 Å", "on_the_relaxed_bare_face": "each element's outermost atom lies at a depth of 0.0 Å for Ga, 0.2 Å for P and 3.1 Å for As", "hse06_gap_eV": 1.76, "r2scan_rvv10_gap_without_spin_orbit_coupling_eV": 1.45, "spin_orbit_coupling_included": true, "bare_ionisation_energy_eV": 5.09, "bare_electron_affinity_eV": 3.33}, "film": {"formula": "HoS", "space_group": "Fm-3m", "lattice_lengths_A": [5.457, 5.457, 5.457], "face": "(100)", "cells_in_the_ending": 1, "outer_planes_before_relaxing": "HoS, HoS at 2.7 Å", "on_the_relaxed_bare_face": "each element's outermost atom lies at a depth of 0.0 Å for S and 0.4 Å for Ho", "note": "The lattice lengths are the unstrained crystal's, and the bare levels the strained film's.", "bare_work_function_eV": 2.37}, "fit": "2 cells of HoS(100) on 2 of Ga₂AsP(001), with [010] along [110], in 30.6 Å² and 52 atoms; the film is strained by +1.4% and +1.4% in the plane and −0.1% along its normal", "values": {"electron_barrier_eV": 1.07, "hole_barrier_eV": 0.69, "work_of_separation_J_per_m2": 1.38, "shortest_distance_across_A": 2.88, "interface_dipole_eV": -2.03}, "standard_errors": {}, "definitions": {"electron_barrier_eV": "The substrate's conduction edge less the Fermi level.", "hole_barrier_eV": "The Fermi level less the substrate's valence edge.", "work_of_separation_J_per_m2": "The energy to part the interface into two relaxed slabs, with the film still strained.", "shortest_distance_across_A": "The shortest distance between an atom of the substrate and one of the film.", "interface_dipole_eV": "How far joining raises the film's levels against the substrate's, from where a common vacuum level puts them."}, "search": ["the learned potential PET-MAD, with D3's dispersion, relaxed 32 placings of 2 pairs of endings, and has a work of separation of 1.28 J/m² for this one", "Ga₂AsP(001) is made neutral by a partly filled outer plane, and ends, before relaxing and in 2 cells of its face, in Ga, P₂ at 1.3 Å, Ga₂ at 2.7 Å", "HoS ends, before relaxing and in one cell of its face, in HoS, HoS at 2.7 Å", "Ga₂AsP's indices are on its ordered cell's axes, and its (001) is the (100) face of its parent zincblende", "the potential has no spin, and was given Y in place of Ho"], "other_endings": ["in the same DFT with Ga₂AsP ending in Ga, As₂ at 1.4 Å, Ga₂ at 2.9 Å, which ranks 0.10 J/m² behind: electron barrier 1.00 eV, hole barrier 0.76 eV, dipole −1.81 eV and work of separation 1.28 J/m², with a bare ionisation energy of 4.93 eV for Ga₂AsP and Ho–Ga nearest across (its joined cell's furthest atom, of Ga, moved 0.75 Å)"], "bonding": "shortest distance across 2.88 Å (Ho–P, the film's atom first); contacts within 1.17 times their covalent radii and 0.7 Å of both atoms' shortest: Ho–P 6.5 per nm² at 2.88 Å, Ho–Ga 6.5 per nm² at 2.88 Å", "structure": {"cell_A": [[3.912, 3.912, 0.0], [-3.912, 3.912, 0.0], [0.0, 0.0, 48.0]], "symbols": "Ga As As Ga Ga P P Ga Ga As As Ga Ga P P Ga Ga As As Ga Ga P P Ga Ga As As Ga Ga P P Ga Ho S Ho S Ho S Ho S Ho S Ho S Ho S Ho S Ho S Ho S", "substrate_atoms": 32, "positions_from_the_learned_potential_A": [[-1.96, 3.92, 7.06], [3.59, 3.92, 7.18], [0.32, 3.92, 7.18], [0.0, 5.87, 8.71], [-0.0, 1.96, 8.71], [-1.96, 5.86, 10.08], [-1.95, 1.96, 10.08], [1.96, 3.91, 11.41], [-1.96, 3.91, 11.41], [0.0, 0.0, 12.85], [0.0, 3.91, 12.85], [0.0, 5.87, 14.29], [0.0, 1.96, 14.29], [1.96, 1.96, 15.63], [1.96, 5.87, 15.63], [1.96, 3.91, 16.97], [-1.96, 3.91, 16.97], [0.0, 0.0, 18.41], [0.0, 3.91, 18.41], [0.0, 5.87, 19.85], [0.0, 1.96, 19.85], [1.96, 1.96, 21.19], [1.96, 5.87, 21.19], [1.96, 3.91, 22.52], [-1.96, 3.91, 22.54], [3.9, 3.91, 23.97], [0.02, 3.91, 23.96], [-0.02, 5.85, 25.4], [-0.02, 1.97, 25.4], [-1.98, 5.66, 26.77], [-1.98, 2.16, 26.77], [2.29, 3.91, 27.42], [-1.23, 5.88, 40.64], [0.72, 3.92, 40.94], [0.72, 3.92, 38.08], [-1.23, 5.88, 38.01], [-1.23, 5.88, 35.3], [0.72, 3.92, 35.3], [0.7, 3.92, 32.57], [-1.24, 5.89, 32.47], [-1.26, 5.93, 29.56], [0.6, 3.92, 29.81], [-1.23, 1.97, 40.64], [-3.19, 3.92, 40.94], [-3.19, 3.92, 38.08], [-1.23, 1.97, 38.01], [-1.23, 1.96, 35.3], [-3.19, 3.92, 35.3], [-3.19, 3.92, 32.6], [-1.25, 1.94, 32.47], [-1.26, 1.9, 29.55], [-3.13, 3.91, 29.93]], "relaxed_positions_A": [[-1.96, 3.92, 7.06], [3.59, 3.92, 7.18], [0.32, 3.92, 7.18], [0.0, 5.87, 8.71], [-0.0, 1.96, 8.71], [-1.96, 5.86, 10.08], [-1.95, 1.96, 10.08], [1.96, 3.91, 11.41], [-1.96, 3.91, 11.41], [0.0, 0.0, 12.85], [0.0, 3.91, 12.85], [0.0, 5.87, 14.29], [0.0, 1.96, 14.29], [1.96, 1.96, 15.63], [1.96, 5.87, 15.63], [1.96, 3.91, 16.97], [-1.96, 3.91, 16.97], [0.0, 0.0, 18.41], [0.0, 3.91, 18.41], [0.0, 5.87, 19.85], [0.0, 1.96, 19.85], [1.96, 1.96, 21.19], [1.96, 5.87, 21.19], [1.98, 3.91, 22.53], [-1.94, 3.91, 22.54], [3.92, 3.91, 23.97], [0.04, 3.91, 23.98], [0.04, 5.87, 25.42], [0.04, 1.96, 25.42], [-1.92, 5.66, 26.8], [-1.92, 2.17, 26.8], [2.26, 3.91, 27.44], [-1.3, 5.87, 40.53], [0.65, 3.92, 40.83], [0.65, 3.91, 37.97], [-1.3, 5.87, 37.9], [-1.3, 5.87, 35.19], [0.65, 3.91, 35.19], [0.63, 3.91, 32.46], [-1.32, 5.87, 32.43], [-1.36, 5.95, 29.61], [0.5, 3.91, 29.73], [-1.3, 1.96, 40.53], [-3.26, 3.92, 40.83], [-3.26, 3.91, 37.97], [-1.3, 1.96, 37.9], [-1.3, 1.96, 35.19], [-3.26, 3.91, 35.19], [-3.28, 3.91, 32.48], [-1.32, 1.96, 32.43], [-1.36, 1.88, 29.61], [-3.2, 3.91, 29.85]], "largest_force_eV_per_A": 0.02}, "notes_on_the_results": {"known_limit": "Against measurements of liquid metals on crystals with a gap, this method's works of separation did worse than predicting no change. They are those of ideal, clean faces, and can be many times the measured ones, above all on diamond, SiC and nitrides. Where our DFT code holds a lanthanide's 4f shell in the core, it uses pslibrary's PAW files with an added f projector. That projector was set by agreement with VASP, so a repeat in VASP isn't wholly independent. ", "warnings": ["Ga₂AsP's bare levels, and so the dipole, are those of its partly filled plane, and may be far from a real surface's. So may the line-up, where the crystals hardly bond."]}, "run_times": ["structure search with the learned potential PET-MAD and D3 (52 atoms): 98 s on 16 vCPUs (AMD EPYC).", "r²SCAN+rVV10 potentials and edges of a bulk crystal in our DFT code (4 atoms): 7 s on 16 vCPUs (Intel Xeon).", "HSE06 band edges of a bulk crystal in our DFT code (4 atoms): 6 s on 16 vCPUs (AMD EPYC).", "r²SCAN+rVV10 relaxation of a slab in our DFT code, 5 runs (20 to 52 atoms): 39 to 133 s each on 16 vCPUs (Intel Xeon).", "r²SCAN+rVV10 single point of a slab in our DFT code, 5 runs (20 to 52 atoms): 17 to 93 s each on 16 vCPUs (AMD EPYC, Intel Xeon)."]}